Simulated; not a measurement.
{"property": "how strain changes a point defect's energies", "host": "zinc-blende BAs", "formula": "BAs", "defect": "an interstitial H paired with an interstitial H", "symbol": "H_i–H_i", "method": "Plane-wave PAW DFT, in a supercell of 256 sites with one k-point away from Γ, Gaussian smearing of 0.01 eV and no symmetry, at 0 K and without vibrations, dispersion or spin–orbit coupling. Each charge starts from its own lowest site, structure and spin, which a search of many sites, rebonded shapes and random moves had found in r²SCAN and HSE06, without strain and with an older build. HSE06 relaxed the atoms to 0.005 eV/Å without strain, and to 0.01 at each strain of the series. DD-r²SCAN and r²SCAN each moved the atoms again, without strain. Each method has its own lattice and elastic constants, and its cutoff's middle is 510 eV in HSE06, 570 eV in DD-r²SCAN and 570 eV in r²SCAN. DD-r²SCAN is a dielectric-dependent global hybrid on r²SCAN, whose 10.7% of exact exchange is the inverse of r²SCAN's optical permittivity. G₀W₀ gives only the slope of the host's gap, on r²SCAN's orbitals and lattice and among 6×6×6 k-points. Each relaxed cell was searched for lower electronic states. A strained one starts from the unstrained structure and magnetic order, so another form may come lower under strain. Dipoles come from the stress less the perfect supercell's, averaged over the defect's own symmetry.", "known_error": "Against measurements, and as a share of their mean size, HSE06 missed the volumes of 12 dopants in Si, Ge, GaAs and diamond by 20% on average, the pressure shifts of 16 levels in Si, Ge, GaAs and InP by 19%, and the traceless dipoles of 6 defects in Si and diamond by 26%, with every clear sign right. Most of those levels' shifts are largely the band's own. No other host was checked, and so no oxide or nitride.", "definitions": "Strain and stress are positive in tension. The conventional cell's a lies along x and its b in the plane of x and y, and tensors are listed as xx, yy, zz, yz, xz and xy. The elastic dipole is minus the formation energy's slope in the strain, with the atoms' chemical potentials fixed. The relaxation volume is that energy's slope in the pressure, where 1 Å³ is 6.24 meV/GPa. It's the crystal's change of volume at a fixed number of sites. An atom's listed neighbours are only its nearest, and may leave out bonds that are over about a tenth longer. Under biaxial strain the crystal is a film on the named plane with a free face, and under uniaxial stress a bar along the named direction with free sides, both by linear elasticity. Slopes are for the printed orientation under each equivalent plane or direction. The series takes at each sign the one that lowers the energy most, as if the defect could turn.", "notes": [], "host_crystal": {"space_group": "F-43m", "a_b_c_Å": {"HSE06": [4.771, 4.771, 4.771], "DD-r²SCAN": [4.773, 4.773, 4.773], "r²SCAN": [4.784, 4.784, 4.784]}, "volume_per_atom_Å3": {"HSE06": 13.58, "DD-r²SCAN": 13.59, "r²SCAN": 13.69}, "bulk_modulus_GPa": {"HSE06": 146, "DD-r²SCAN": 145, "r²SCAN": 141}, "elastic_constants_in_HSE06_GPa": {"C11": 296, "C12": 70, "C44": 160}, "band_gap_eV": {"HSE06": 1.82, "DD-r²SCAN": 1.87, "r²SCAN": 1.38}, "gap_under_pressure_meV_per_GPa": {"HSE06": -6.6, "DD-r²SCAN": -6.5, "r²SCAN": -7.1, "G₀W₀": -5.5}}, "states": [{"charge": 0, "net_spin_μB": 0, "structure_in_HSE06": {"point_group_within_0.04_Å": "3m", "in_words": "One H has 1 As at 1.49 Å and 1 B at 1.67 Å, and lies 0.87 Å from a site of B, which in the perfect crystal has 4 neighbours at a mean 2.07 Å. One H lies between the sites, with 1 B at 1.18 Å. One B has 1 H at 1.18 Å, 1 H at 1.67 Å and 3 As at 2.03 Å, and lies 0.80 Å from a site of B, which in the perfect crystal has 4 neighbours at a mean 2.07 Å.", "nearest_atoms_Å": ["B 0.09 -0.09 0.09", "H -0.87 0.87 -0.87", "H 0.77 -0.77 0.77", "As -1.73 1.73 -1.73", "As -1.58 -0.90 0.90", "As 0.90 1.58 0.90", "As 0.90 -0.90 -1.58"]}, "Bader_charges_and_volumes_in_HSE06": "H -0.20 e and 4.7 Å³; H -0.60 e and 4.3 Å³; B +0.63 e and 6.5 Å³; the perfect host's As -0.20 e and 18.5 Å³; the perfect host's B +0.20 e and 8.7 Å³", "elastic_dipole_eV": {"HSE06": [10.4, 10.4, 10.4, -3.5, 3.5, -3.5], "DD-r²SCAN": [10.5, 10.5, 10.5, -3.5, 3.5, -3.5], "r²SCAN": [10.2, 10.2, 10.2, -3.4, 3.4, -3.4]}, "relaxation_volume_Å3": {"HSE06": 11.5, "DD-r²SCAN": 11.6, "r²SCAN": 11.7}, "slopes_of_the_formation_energy": {"meV_per_%_of_biaxial_strain": {"(0 0 1), (0 1 0), (1 0 0)": {"HSE06": -159, "DD-r²SCAN": -162, "r²SCAN": -158}}, "meV_per_%_of_strain_under_uniaxial_stress": {"[1 1 0], [1 0 -1], [0 1 1]": {"HSE06": -42, "DD-r²SCAN": -44, "r²SCAN": -43}, "[1 -1 0], [0 1 -1], [1 0 1]": {"HSE06": -114, "DD-r²SCAN": -115, "r²SCAN": -112}}}}], "agreement_of_the_methods": "Each of the defect's volumes and slopes has 3 methods. Of the 4 that aren't close to zero, they agree on every sign, and their range is a median 3% of the largest size.", "series_in_HSE06": {"hydrostatic_pressure": {"volume_change_%": [-1.5, 0.0, 1.5], "pressure_GPa": [2.26, 0.0, -2.11], "band_gap_eV": [1.805, 1.819, 1.834], "charge_0": {"change_in_formation_energy_meV": [158, 0, -154], "mean_distance_from_H_to_its_1_nearest_As_Å": [1.487, 1.489, 1.491], "mean_distance_from_H_to_its_1_nearest_B_Å": [1.177, 1.178, 1.179]}}, "biaxial_strain_on_(0 0 1)_unless_another_is_named": {"strain_%": [-2.0, -1.0, 0.0, 1.0, 2.0], "stress_GPa": [-7.17, -3.45, 0.0, 3.2, 6.18], "volume_change_per_unit_strain": 1.52, "band_gap_eV": [1.548, 1.685, 1.819, 1.604, 1.396], "charge_0": {"change_in_formation_energy_meV": [317, 159, 0, -159, -317], "mean_distance_from_H_to_its_1_nearest_As_Å": [1.484, 1.487, 1.489, 1.491, 1.493], "mean_distance_from_H_to_its_1_nearest_B_Å": [1.176, 1.177, 1.178, 1.179, 1.18]}}, "uniaxial_stress_along_[1 1 0]_unless_another_is_named": {"strain_%": [-1.0, 0.0, 1.0], "stress_GPa": [-3.36, 0.0, 3.17], "volume_change_per_unit_strain": 0.75, "band_gap_eV": [1.709, 1.819, 1.705], "charge_0": {"direction": ["[1 1 0]", null, "[1 -1 0]"], "change_in_formation_energy_meV": [42, 0, -115], "mean_distance_from_H_to_its_1_nearest_As_Å": [1.489, 1.489, 1.491], "mean_distance_from_H_to_its_1_nearest_B_Å": [1.178, 1.178, 1.179]}}}, "run_times": ["HSE06 relaxation and search for lower states of the perfect supercell, in the DFT code (256 atoms): 62 s on one H200.", "HSE06 relaxation and search for lower states, in the DFT code (258 atoms): 59 s on one H200.", "HSE06 relaxations and searches for lower states under strain of the perfect supercell, in the DFT code, 4 runs (256 atoms): 101 to 193 s each on one H200.", "HSE06 relaxations and searches for lower states under strain, in the DFT code (258 atoms): 417 s on one H200.", "DD-r²SCAN relaxation and search for lower states of the perfect supercell, in the DFT code (256 atoms): 87 s on one H200.", "DD-r²SCAN relaxation and search for lower states, in the DFT code (258 atoms): 80 s on one H200.", "r²SCAN relaxation and search for lower states of the perfect supercell, in the DFT code (256 atoms): 246 s on 32 vCPUs (AMD EPYC).", "r²SCAN relaxation and search for lower states, in the DFT code (258 atoms): 230 s on 32 vCPUs (AMD EPYC)."]}